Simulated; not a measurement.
{"formula": "Mn4AuS8", "space_group": "F-43m", "property": "orbital make-up of the electronic states", "method": {"name": "r²SCAN, with Löwdin's projections of the states", "program": "our DFT code", "known_error": "In our tests on 61 crystals, our DFT code and VASP agreed within 0.05 eV on a centre and 1 point on a share nine times in ten, but another choice of orbitals often changes a share by 10 to 60% of itself, and typically moves a centre by 0.1 eV, or by 0.3 for an early metal's d and 0.7 for a metal's p."}, "notes": ["Our DFT code projects the states on free atoms' orbitals, made orthogonal by Löwdin's method, and our own script averages over energy, so counts and shares are approximate.", "A shell's centre is the mean energy of the middle 80% of its filled states, over all its element's atoms, and its marks are the means around their 10% and 90% points. Its count includes its share of the bonds, so a formally empty shell has one too.", "Energies are from the Fermi level, and states are counted down to −12 eV, or −17 for S 3p. A shell may have gaps between its marks, so its centre is a mean and needn't be a level. Weight in a distant band can pull a mark far out, and the centre too.", "Densities of states are of both spins, and are converged to about 5%, except beside narrow peaks and in dips. Those at the Fermi level are averaged over about 0.1 eV, so beside a steep edge they take in its tail.", "The rest of the states lies in shells that aren't named, such as most elements' outer s, or in no orbital, as between the atoms. Most metals' empty p shells aren't projected on, so their neighbours' counts and shares take in part of that weight.", "These states are calculated without spin–orbit coupling, which would split Au 5d.", "The remaining notes are on the crystal's structure and ground state.", "Without a U, r²SCAN can turn an insulating sulfide or selenide with moments into a metal, as r²SCAN did GaV₄S₈ in our tests, though most such metals had no gap in HSE06 either.", "r²SCAN can give a metal moments that are too large, or that the real one lacks, and can choose the wrong order."], "structure": {"cell": {"a": 9.948}, "sites": [["Au", "4a", 0, 0, 0], ["Mn", "16e", 0.3794, 0.3794, 0.3794], ["S", "16e", 0.1387, 0.1387, 0.1387], ["S", "16e", 0.6169, 0.6169, 0.6169]], "relaxed_in": "r²SCAN", "starting_structure": "a guess, made by putting other elements into a known structure and scaling its cell"}, "values": {"filled_shells": {"Au 5d": {"electrons_per_atom": 9.4, "centre_eV": -4.31, "lower_mark_eV": -6.2, "upper_mark_eV": -1.7}, "Mn 3d": {"electrons_per_atom": 5.2, "centre_eV": -3.94, "lower_mark_eV": -5.5, "upper_mark_eV": -2.2}, "S 3p": {"electrons_per_atom": 4.6, "centre_eV": -3.79, "lower_mark_eV": -6.2, "upper_mark_eV": -1.4}}, "states_at_the_fermi_level_per_eV_per_atom": 0.35, "mean_states_per_eV_per_atom_in_ranges_from_the_fermi_level": {"−1.5 to 0 eV": 0.31, "−0.3 to 0 eV": 0.23, "0 to 0.3 eV": 0.41, "0 to 1.5 eV": 0.8}, "shares_at_the_fermi_level_percent": {"S 3p": 58, "Mn 3d": 34, "Au 5d": 2, "the rest": 7}, "states_at_the_fermi_level_per_eV_per_atom_of_its_element": {"Au 5d": 0.1, "Mn 3d": 0.38, "S 3p": 0.33}}, "ground_state": {"method": "r²SCAN", "program": "our DFT code", "energy_above_hull_meV_per_atom": 43, "magnetic_order": "ferromagnetic"}, "notes_on_the_results": {"notes": ["Within 1.5 eV of the Fermi level the density of states, per eV and atom and averaged over about 0.1 eV, is highest (1.24) at +1.10 eV. Within 1.5 eV of the Fermi level it is lowest (0.17) at −0.25 eV."]}, "run_times": {"this_property": ["Our DFT code, r²SCAN single point with density of states (13 atoms, 6×6×6 k-mesh, 12×12×12 k-mesh for the density of states, spin-polarised): 50 s on 16 vCPUs (AMD EPYC)."]}}